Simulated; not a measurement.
{"series": "Ordered monolayers: R–SH → RS* + ½ H₂; bare Cu(111); 4.55 molecules per nm²", "what_changes": "the tail", "about": "These values are gathered from the members' own records, and the series may have further members that aren't given here. A pair of members is compared in the methods that have both. The methods disagree on it if two put it in opposite orders, each by more than any stated margin, and it's otherwise too close to tell if one is within that margin. Signs are counted likewise. A percentage is null where the mean size is within the margin. Agreement between methods doesn't show that they're right.", "quantities": [{"quantity": "the energy of the equation, per molecule, in eV", "members": [{"member": "R = ethyl", "rev-vdW-DF2": -1.2, "r²SCAN+rVV10": -1.41, "optB88-vdW": -1.25, "BEEF-vdW": -0.82}, {"member": "R = butyl", "rev-vdW-DF2": -1.37, "r²SCAN+rVV10": -1.59, "optB88-vdW": -1.49, "BEEF-vdW": -0.93}, {"member": "R = phenyl", "rev-vdW-DF2": -1.34, "r²SCAN+rVV10": -1.59, "optB88-vdW": -1.45, "BEEF-vdW": -0.84}, {"member": "R = benzyl", "rev-vdW-DF2": -1.56, "r²SCAN+rVV10": -1.8, "optB88-vdW": -1.71, "BEEF-vdW": -1.13}, {"member": "R = octyl", "rev-vdW-DF2": -1.71, "r²SCAN+rVV10": -1.91, "optB88-vdW": -1.96, "BEEF-vdW": -1.22}, {"member": "R = 11-aminoundecyl", "rev-vdW-DF2": -2.08, "r²SCAN+rVV10": -2.3, "optB88-vdW": -2.47, "BEEF-vdW": -1.48}, {"member": "R = 11-hydroxyundecyl", "rev-vdW-DF2": -2.07, "r²SCAN+rVV10": -2.28, "optB88-vdW": -2.45, "BEEF-vdW": -1.48}, {"member": "R = undec-10-enyl", "rev-vdW-DF2": -1.93, "r²SCAN+rVV10": -2.14, "optB88-vdW": -2.28, "BEEF-vdW": -1.38}, {"member": "R = undecyl", "rev-vdW-DF2": -1.97, "r²SCAN+rVV10": -2.17, "optB88-vdW": -2.33, "BEEF-vdW": -1.42}, {"member": "R = 12,12,12-trifluorododecyl", "rev-vdW-DF2": -2.1, "r²SCAN+rVV10": -2.36, "optB88-vdW": -2.54, "BEEF-vdW": -1.51}, {"member": "R = biphenyl-4-yl", "rev-vdW-DF2": -1.65, "r²SCAN+rVV10": -1.92, "optB88-vdW": -1.89, "BEEF-vdW": -1.11}, {"member": "R = dodecyl", "rev-vdW-DF2": -2.05, "r²SCAN+rVV10": -2.26, "optB88-vdW": -2.45, "BEEF-vdW": -1.48}, {"member": "R = octadecyl", "rev-vdW-DF2": -2.57, "r²SCAN+rVV10": -2.8, "optB88-vdW": -3.17, "BEEF-vdW": -1.84}], "agreement": {"margin": 0.1, "r²SCAN+rVV10 against rev-vdW-DF2": {"on_each_member's_sign": {"agree": 13, "disagree": 0}, "on_each_pair's_order": {"agree": 66, "disagree": 0, "too_close_to_tell": 12}, "mean_difference": -0.225, "mean_absolute_difference_as_percent_of_the_mean_size": 12.4, "mean_absolute_difference_in_changes_between_members_as_percent_of_their_mean_size": 5.8}, "optB88-vdW against rev-vdW-DF2": {"on_each_member's_sign": {"agree": 13, "disagree": 0}, "on_each_pair's_order": {"agree": 66, "disagree": 0, "too_close_to_tell": 12}, "mean_difference": -0.295, "mean_absolute_difference_as_percent_of_the_mean_size": 16.3, "mean_absolute_difference_in_changes_between_members_as_percent_of_their_mean_size": 41.1}, "BEEF-vdW against rev-vdW-DF2": {"on_each_member's_sign": {"agree": 13, "disagree": 0}, "on_each_pair's_order": {"agree": 59, "disagree": 0, "too_close_to_tell": 19}, "mean_difference": 0.535, "mean_absolute_difference_as_percent_of_the_mean_size": 29.5, "mean_absolute_difference_in_changes_between_members_as_percent_of_their_mean_size": 22.9}}}, {"quantity": "the change of work function, in eV"}]}